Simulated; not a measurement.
{"formula": "La2Ge3", "space_group": "P-1", "property": "Bader charges", "method": {"name": "r²SCAN, with Bader's analysis of the density", "program": "our DFT code", "known_error": "In our tests on over 100 crystals, our DFT code's and VASP's mean charges of an element differed by 0.01 e in the median, and by about 0.3 e at most, in perchlorates, where our DFT code's match a calculation with all the electrons."}, "notes": ["Sites are numbered by element in the order of the structure's list, and are given only where an element's atoms differ by 0.05 e or more.", "A Bader charge is not an oxidation state: in a salt it's usually smaller, and in an alloy it also counts how the atoms share the space.", "Our own script averages the atoms' charges, and gives any maximum of the density on a bond between two like atoms of a non-metal or metalloid to those atoms.", "Electrons between the atoms, as in an electride, count as an atom's unless the density has a maximum there."], "caution": "The crystal's structure or ground state is in some doubt; see the notes after the results.", "structure": {"cell": {"a": 6.12, "b": 8.483, "c": 10.577, "alpha": 108.82, "beta": 96.87, "gamma": 99.42}, "sites": [["La", "2i", 0.0427, 0.2446, 0.4533], ["La", "2i", 0.1379, 0.2438, 0.8717], ["La", "2i", 0.3202, 0.5449, 0.2452], ["La", "2i", 0.4337, 0.0738, 0.1679], ["Ge", "2i", 0.0624, 0.8307, 0.875], ["Ge", "2i", 0.1885, 0.5537, 0.7276], ["Ge", "2i", 0.2399, 0.9143, 0.3724], ["Ge", "2i", 0.3316, 0.6702, 0.9859], ["Ge", "2i", 0.349, 0.0897, 0.6262], ["Ge", "2i", 0.4307, 0.6336, 0.5599]], "relaxed_in": "r²SCAN", "starting_structure": "a guess, made by putting other elements into another crystal's structure, and relaxing or resizing it with learned potentials"}, "values": {"mean_charges_e": {"La": 1.42, "Ge": -0.95}, "charges_of_unlike_sites_e": {"La1": 1.48, "La2": 1.41, "La3": 1.41, "La4": 1.38, "Ge1": -1.11, "Ge2": -0.81, "Ge3": -0.94, "Ge4": -1.09, "Ge5": -0.87, "Ge6": -0.85}, "mean_basin_volumes_Å3": {"La": 23.6, "Ge": 26.3}}, "ground_state": {"method": "r²SCAN", "program": "our DFT code", "energy_above_hull_meV_per_atom": 14, "magnetic_order": "none"}, "notes_on_the_results": {"notes": ["The remaining notes are on the crystal's structure and ground state.", "Learned potentials relaxed some other structures of this formula and put them higher, and DFT didn't calculate them, so one may still be lower."]}, "run_times": {"this_property": ["Our DFT code, r²SCAN single point with Bader charges (20 atoms, 200 k-points): 67 s on 16 vCPUs (Intel Xeon)."]}}